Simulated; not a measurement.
{"subject": "Diffusion of Cl along the coincidence interface of Rh(111) with Si-terminated 3C-SiC(111)", "series": ["Solutes and the host's own atoms diffusing along the coincidence interface of Rh(111) with Si-terminated 3C-SiC(111), in which the moving element changes", "Diffusion of Cl along interfaces of Rh (fcc), in which the liner or cap changes"], "method": "Plane-wave PAW r²SCAN, at a cutoff of 450 eV, with no spin–orbit coupling, zero-point energy, tunnelling or entropy. The periodic cell has 156 sites and one defect, 9.3 Å from its images. Its size is fixed, as are the atoms at its second interface, 15.2 Å away through the Rh and 10.2 Å on the other side. The perfect crystal's cell has 108 sites, and meshes that are about as dense. A learned potential proposed the defect's forms and the hops between them, some of several atoms at once, from 4.5 Å into the Rh, where heights are negative, to 1.0 Å beyond the interface. The guest wasn't tried on the sites of the SiC or inside that, where it may lie lower. An optimiser of ours then relaxed on r²SCAN's forces the forms that might be lowest, and the forms and saddles of the lowest routes, aiming at 0.03 eV/Å, on 6 k-points and with a Gaussian smearing of 0.25 eV. Those runs had no spin. Hops in which atoms pass from site to site in a ring round the cell were left out. Each relaxed hop was traced from end to end, in steps that move no atom by more than about 1 Å, so a short one may have no points but its ends and its top. No frequencies were calculated. Each energy is a single point on 33 k-points, with a search for lower electronic states, extrapolated from a smearing of 0.15 eV. There the program solves a few k-points and interpolates to the rest, and the search's trials take a coarser mesh. The other methods are such single points on r²SCAN's deciding structures, on 33 k-points, scaled to their own volume of Rh: PBEsol (390 eV, lengths × 0.9943) and RPBE (390 eV, lengths × 1.0142). Lengths, charges and moments are r²SCAN's. A route is a chain of hops that carries Cl on without end, at least partly along the named direction, and its migration barrier is its highest point over that defect's lowest form. A guest and its vacancy or extra atom travel together, within about half the cell's width, so routes on which they part are left out. Each activation energy counts from the lowest state in its own cell, so where the interface binds the mover it can have a higher one than the crystal and still carry more. An activation energy adds the cost of forming that defect from the lowest state of Cl in the same cell, with the host's atoms taken from or given to the perfect crystal.", "known_errors": "In random cases without a gap, a second search, twice as hard and on another potential, changed the easiest direction's value by 0.03 eV on average (2% of the mean value), and by over 0.1 eV in 4 of 32, and the other direction's by 0.02 eV on average (1% of the mean value), and by over 0.1 eV in 3 of 32. In tests, mostly of metals' grain boundaries, a new search in a cell of about twice the area changed the easiest direction's value by 0.15 eV on average (8% of the mean value), and by over 0.1 eV in 7 of 12, and the other direction's by 0.13 eV on average (6% of the mean value), and by over 0.1 eV in 3 of 11. One ordered boundary or interface at 0 K isn't a real one, which is more disordered and has many routes.", "lab_check": "This sort missed its lab check, of activation energies along wires' interfaces. Differences between liners or caps were off by 0.39 eV, or 128% of their measured size. Real liners and caps are often amorphous, and ours are crystals.", "clean_interface": {"method": "r²SCAN", "surface_cells_of_wire_and_partner": [4, 3], "angle_between_their_shortest_lattice_vectors_deg": 30.0, "wire_strain_percent": 0, "partner_principal_strains_percent": [0.7, 0.7], "wire_thickness_A": 15.2, "partner_thickness_A": 10.2, "wire_atoms_in_a_full_layer": 12, "wire_atoms_added_at_the_interface": 0, "wires_outer_layers": [{"atoms": 12, "spacing_from_the_partners_first_layer_A": 2.18}], "pairs_across_the_interface": {"Rh-C": {"shortest_A": 2.6, "within_2.62_A": {"pairs_per_nm2": 4.0, "mean_A": 2.6}}, "Rh-Si": {"shortest_A": 2.37, "within_3.04_A": {"pairs_per_nm2": 24.0, "mean_A": 2.56}}}, "work_of_separation_J_m2": 4.39, "work_of_parting_one_layer_within_the_wire_J_m2": 3.78, "found_by": "learned potentials' searches over translations and the number of the wire's atoms, with the lowest forms relaxed in r²SCAN. The orientation and termination were chosen, and the interface was kept sharp."}, "doubts": ["Some of these results are doubtful; see the notes after them."], "in_the_perfect_crystal": [{"defect": "Cl on a site", "searched": {"PET-MAD": {"starts": 5, "forms": 1}, "r²SCAN": {"forms": 1}}, "forms": [{"form": "A", "Cl": {"neighbours_A": {"Rh": [2.41, 2.41, 2.41, 2.41]}, "next_atom_beyond_those_A": 2.79, "Voronoi_volume_A3": 14.2, "from_the_nearest_Rh_site_A": 0.52, "Bader_charge_e": -0.4}, "over_the_lowest_form_eV": {"r²SCAN": 0.0}}], "lowest_form_over_the_lowest_state_of_Cl_here_eV": {"r²SCAN": 0.0, "PBEsol": 0.0, "RPBE": 0.0}}, {"defect": "Cl in place of Rh, with one Rh vacancy", "searched": {"PET-MAD": {"starts": 20, "forms": 5, "paths": 13}, "r²SCAN": {"forms": 2, "paths": 1, "further_tops_looked_at": 1}}, "forms": [{"form": "A", "Cl": {"neighbours_A": {"Rh": [2.36, 2.36, 2.36, 2.36]}, "next_atom_beyond_those_A": 3.04, "Voronoi_volume_A3": 17.0, "from_the_nearest_Rh_site_A": 1.34, "Bader_charge_e": -0.42}, "emptiest_Rh_site_before_it_was_emptied": {"neighbours_A": {"Rh": [2.69, 2.69, 2.69, 2.69, 2.69, 2.69, 2.69, 2.69, 2.69, 2.69, 2.69, 2.69]}, "next_atom_beyond_those_A": 3.8, "Voronoi_volume_A3": 13.7}, "nearest_atom_to_that_site_now_A": 1.35, "Cl_to_that_A": 1.35, "over_the_lowest_form_eV": {"r²SCAN": 0.0}}, {"form": "B", "Cl": {"neighbours_A": {"Rh": [2.41, 2.41, 2.42, 2.42]}, "next_atom_beyond_those_A": 2.76, "Voronoi_volume_A3": 14.3, "from_the_nearest_Rh_site_A": 0.54, "Bader_charge_e": -0.41}, "emptiest_Rh_site_before_it_was_emptied": {"neighbours_A": {"Rh": [2.69, 2.69, 2.69, 2.69, 2.69, 2.69, 2.69, 2.69, 2.69, 2.69, 2.69, 2.69]}, "next_atom_beyond_those_A": 3.8, "Voronoi_volume_A3": 13.7}, "nearest_atom_to_that_site_now_A": 2.59, "Cl_to_that_A": 4.21, "over_the_lowest_form_eV": {"r²SCAN": 1.24}}], "lowest_form_over_the_lowest_state_of_Cl_here_eV": {"r²SCAN": 0.44, "PBEsol": 0.79, "RPBE": 0.46}, "main_hops": [{"hop": 1, "between_forms": ["A", "B"], "atoms_that_move_A": [["Rh", 2.57], ["Cl", 1.02]], "Cl_at_the_top": {"neighbours_A": {"Rh": [2.35, 2.37, 2.38, 2.38, 2.45]}, "next_atom_beyond_those_A": 2.99, "Voronoi_volume_A3": 15.2, "Bader_charge_e": -0.4}, "top_over_its_two_ends_eV": {"r²SCAN": [2.29, 1.04]}, "top_over_the_lowest_form_eV": {"r²SCAN": 2.29}}], "lowest_route_in_any_direction": {"hops_in_a_repeat": 4, "repeat_A": 2.69, "highest_hop": 1, "migration_barrier_eV": {"r²SCAN": 2.29, "PBEsol": 2.39, "RPBE": 2.13}}}, {"defect": "Cl as an interstitial, or on a site beside an interstitial Rh atom", "searched": {"PET-MAD": {"starts": 44, "forms": 3, "paths": 24}, "r²SCAN": {"forms": 2, "paths": 1}}, "forms": [{"form": "A", "Cl": {"neighbours_A": {"Rh": [2.15, 2.15, 2.15, 2.15, 2.15, 2.15]}, "next_atom_beyond_those_A": 3.34, "Voronoi_volume_A3": 9.9, "from_the_nearest_Rh_site_A": 1.9, "Bader_charge_e": -0.42}, "over_the_lowest_form_eV": {"r²SCAN": 0.0}}, {"form": "B", "Cl": {"neighbours_A": {"Rh": [2.06, 2.06, 2.06, 2.06]}, "next_atom_beyond_those_A": 3.18, "Voronoi_volume_A3": 11.9, "from_the_nearest_Rh_site_A": 1.65, "Bader_charge_e": -0.31}, "over_the_lowest_form_eV": {"r²SCAN": 0.41}}], "lowest_form_over_the_lowest_state_of_Cl_here_eV": {"r²SCAN": 2.51, "PBEsol": 2.51, "RPBE": 2.36}, "main_hops": [{"hop": 1, "between_forms": ["B", "A"], "atoms_that_move_A": [["Cl", 1.65]], "Cl_at_the_top": {"neighbours_A": {"Rh": [2.04, 2.04, 2.04, 2.41, 2.61, 2.61, 2.62]}, "next_atom_beyond_those_A": 3.12, "Voronoi_volume_A3": 11.1, "Bader_charge_e": -0.4}, "top_over_its_two_ends_eV": {"r²SCAN": [0.95, 1.36]}, "top_over_the_lowest_form_eV": {"r²SCAN": 1.36}}], "lowest_route_in_any_direction": {"hops_in_a_repeat": 2, "repeat_A": 2.69, "highest_hop": 1, "migration_barrier_eV": {"r²SCAN": 1.36, "PBEsol": 1.51, "RPBE": 1.23}}}], "at_the_interface": [{"defect": "Cl on a site", "searched": {"PET-MAD": {"starts": 20, "forms": 4}, "r²SCAN": {"forms": 1}}, "forms": [{"form": "A", "Cl": {"height_A": -0.74, "neighbours_A": {"Si": [2.16], "Rh": [2.35, 2.5, 2.55]}, "next_atom_beyond_those_A": 2.89, "Voronoi_volume_A3": 15.3, "from_the_nearest_Rh_site_A": 0.66, "Bader_charge_e": -0.68}, "over_the_lowest_form_eV": {"r²SCAN": 0.0}}], "lowest_form_over_the_lowest_state_of_Cl_here_eV": {"r²SCAN": 0.07, "PBEsol": 0.0, "RPBE": 0.03}}, {"defect": "Cl in place of Rh, with one Rh vacancy", "searched": {"PET-MAD": {"starts": 96, "forms": 58, "paths": 162}, "r²SCAN": {"forms": 5, "paths": 5, "further_tops_looked_at": 3}}, "forms": [{"form": "A", "Cl": {"height_A": -0.78, "neighbours_A": {"Si": [2.13], "Rh": [2.43, 2.43]}, "next_atom_beyond_those_A": 2.73, "Voronoi_volume_A3": 18.4, "from_the_nearest_Rh_site_A": 1.03, "Bader_charge_e": -0.72}, "emptiest_Rh_site_before_it_was_emptied": {"height_A": -0.96, "neighbours_A": {"C": [2.6], "Rh": [2.67, 2.67, 2.67, 2.71, 2.71, 2.71, 2.79, 2.79, 2.79], "Si": [2.76, 2.76, 2.76]}, "next_atom_beyond_those_A": 3.9, "Voronoi_volume_A3": 14.1}, "nearest_atom_to_that_site_now_A": 1.72, "Cl_to_that_A": 1.72, "over_the_lowest_form_eV": {"r²SCAN": 0.0}}, {"form": "B", "Cl": {"height_A": -1.09, "neighbours_A": {"Rh": [2.34, 2.37, 2.39]}, "next_atom_beyond_those_A": 2.84, "Voronoi_volume_A3": 17.5, "from_the_nearest_Rh_site_A": 1.04, "Bader_charge_e": -0.48}, "emptiest_Rh_site_before_it_was_emptied": {"height_A": -0.96, "neighbours_A": {"C": [2.6], "Rh": [2.67, 2.67, 2.67, 2.71, 2.71, 2.71, 2.79, 2.79, 2.79], "Si": [2.76, 2.76, 2.76]}, "next_atom_beyond_those_A": 3.9, "Voronoi_volume_A3": 14.1}, "nearest_atom_to_that_site_now_A": 1.67, "Cl_to_that_A": 1.67, "over_the_lowest_form_eV": {"r²SCAN": 0.66}}, {"form": "C", "Cl": {"height_A": -0.81, "neighbours_A": {"Si": [2.18], "Rh": [2.4, 2.5, 2.66]}, "next_atom_beyond_those_A": 2.92, "Voronoi_volume_A3": 18.0, "from_the_nearest_Rh_site_A": 0.86, "Bader_charge_e": -0.71}, "emptiest_Rh_site_before_it_was_emptied": {"height_A": -1.13, "neighbours_A": {"Si": [2.37], "Rh": [2.65, 2.67, 2.68, 2.68, 2.68, 2.69, 2.69, 2.69, 2.71]}, "next_atom_beyond_those_A": 3.26, "Voronoi_volume_A3": 14.1}, "nearest_atom_to_that_site_now_A": 1.98, "Cl_to_that_A": 1.98, "over_the_lowest_form_eV": {"r²SCAN": 0.81}}, {"form": "D", "Cl": {"height_A": -0.84, "neighbours_A": {"Si": [2.23], "Rh": [2.45, 2.46]}, "next_atom_beyond_those_A": 2.8, "Voronoi_volume_A3": 16.1, "from_the_nearest_Rh_site_A": 0.46, "Bader_charge_e": -0.67}, "emptiest_Rh_site_before_it_was_emptied": {"height_A": -1.13, "neighbours_A": {"Si": [2.37], "Rh": [2.65, 2.67, 2.68, 2.68, 2.68, 2.69, 2.69, 2.69, 2.71]}, "next_atom_beyond_those_A": 3.26, "Voronoi_volume_A3": 14.1}, "nearest_atom_to_that_site_now_A": 2.35, "Cl_to_that_A": 2.49, "over_the_lowest_form_eV": {"r²SCAN": 1.3}}], "lowest_form_over_the_lowest_state_of_Cl_here_eV": {"r²SCAN": 0.0, "PBEsol": 0.21, "RPBE": 0.0}, "main_hops": [{"hop": 1, "between_forms": ["B", "C"], "atoms_that_move_A": [["Rh", 2.85], ["Cl", 1.53]], "Cl_at_the_top": {"height_A": -0.88, "neighbours_A": {"Rh": [2.28, 2.33], "Si": [2.45]}, "next_atom_beyond_those_A": 2.85, "Voronoi_volume_A3": 15.3, "Bader_charge_e": -0.55}, "top_over_its_two_ends_eV": {"r²SCAN": [1.78, 1.64]}, "top_over_the_lowest_form_eV": {"r²SCAN": 2.44}}, {"hop": 2, "between_forms": ["D", "C"], "atoms_that_move_A": [["Rh", 2.78]], "Rh_at_the_top": {"height_A": -1.09, "neighbours_A": {"Cl": [2.37], "Si": [2.37], "Rh": [2.51, 2.58, 2.82], "C": [2.96]}, "next_atom_beyond_those_A": 2.99, "Voronoi_volume_A3": 17.4, "Bader_charge_e": -0.23}, "top_over_its_two_ends_eV": {"r²SCAN": [1.23, 1.72]}, "top_over_the_lowest_form_eV": {"r²SCAN": 2.53}}], "lowest_route_along_[-101]": {"hops_in_a_repeat": 6, "repeat_A": {"[-101]": 2.69, "[1-21]": 4.65}, "highest_hop": 2, "migration_barrier_eV": {"r²SCAN": 2.53, "PBEsol": 2.4, "RPBE": 2.35}}, "lowest_route_along_[1-21]": {"hops_in_a_repeat": 6, "repeat_A": {"[-101]": 2.69, "[1-21]": 4.65}, "highest_hop": 2, "migration_barrier_eV": {"r²SCAN": 2.53, "PBEsol": 2.4, "RPBE": 2.35}}}, {"defect": "Cl as an interstitial, or on a site beside an interstitial Rh atom", "searched": {"PET-MAD": {"starts": 136, "forms": 40, "paths": 743}, "r²SCAN": {"forms": 4, "paths": 3, "further_tops_looked_at": 15}}, "forms": [{"form": "A", "Cl": {"height_A": -2.38, "neighbours_A": {"Rh": [2.09, 2.12, 2.12, 2.12]}, "next_atom_beyond_those_A": 2.98, "Voronoi_volume_A3": 12.0, "from_the_nearest_Rh_site_A": 1.42, "Bader_charge_e": -0.37}, "over_the_lowest_form_eV": {"r²SCAN": 0.0}}, {"form": "B", "Cl": {"height_A": -2.08, "neighbours_A": {"Rh": [2.13, 2.15, 2.16, 2.2, 2.23, 2.38]}, "next_atom_beyond_those_A": 3.05, "Voronoi_volume_A3": 10.8, "from_the_nearest_Rh_site_A": 1.66, "Bader_charge_e": -0.44}, "over_the_lowest_form_eV": {"r²SCAN": 0.4}}, {"form": "C", "Cl": {"height_A": -1.25, "neighbours_A": {"Rh": [2.24, 2.45, 2.45, 2.45]}, "next_atom_beyond_those_A": 2.8, "Voronoi_volume_A3": 14.4, "from_the_nearest_Rh_site_A": 1.55, "Bader_charge_e": -0.4}, "host_atoms_well_off_their_sites": 6, "over_the_lowest_form_eV": {"r²SCAN": 0.58}}], "lowest_form_over_the_lowest_state_of_Cl_here_eV": {"r²SCAN": 2.03, "PBEsol": 1.97, "RPBE": 1.87}, "main_hops": [{"hop": 1, "between_forms": ["B", "C"], "atoms_that_move_A": [["Cl", 2.06], ["Rh", 1.05], ["Rh", 1.03], ["Rh", 1.01], ["Rh", 0.95], ["Rh", 0.9], ["Rh", 0.86], ["Rh", 0.86], ["Rh", 0.82]], "Cl_at_the_top": {"height_A": -1.98, "neighbours_A": {"Rh": [2.13, 2.15, 2.17, 2.18, 2.32, 2.48]}, "next_atom_beyond_those_A": 2.99, "Voronoi_volume_A3": 11.0, "Bader_charge_e": -0.45}, "top_over_its_two_ends_eV": {"r²SCAN": [0.95, 0.77]}, "top_over_the_lowest_form_eV": {"r²SCAN": 1.35}}], "lowest_route_along_[-101]": {"highest_hop": 1, "migration_barrier_eV": {"r²SCAN": 1.35, "PBEsol": 1.28, "RPBE": 1.26}}, "lowest_route_along_[1-21]": {"highest_hop": 1, "migration_barrier_eV": {"r²SCAN": 1.35, "PBEsol": 1.28, "RPBE": 1.26}}}], "result": {"in the perfect crystal": {"carried_in_r²SCAN_by": "Cl in place of Rh, with one Rh vacancy", "activation_energy_eV": {"r²SCAN": 2.73, "PBEsol": 3.18, "RPBE": 2.6}}, "along [-101]": {"carried_in_r²SCAN_by": "Cl in place of Rh, with one Rh vacancy", "activation_energy_eV": {"r²SCAN": 2.53, "PBEsol": 2.61, "RPBE": 2.35}}, "along [1-21]": {"carried_in_r²SCAN_by": "Cl in place of Rh, with one Rh vacancy", "activation_energy_eV": {"r²SCAN": 2.53, "PBEsol": 2.61, "RPBE": 2.35}}, "segregation_energy_eV_negative_if_bound": {"r²SCAN": -1.19, "PBEsol": -0.92, "RPBE": -1.09}, "easiest_top_over_the_lowest_state_in_the_perfect_crystal_eV": {"r²SCAN": 1.34, "PBEsol": 1.69, "RPBE": 1.27}, "easiest_direction_less_the_perfect_crystal_eV": {"r²SCAN": -0.2, "PBEsol": -0.56, "RPBE": -0.25}, "agreement": "The methods agree on the sign. In r²SCAN, PBEsol and RPBE the activation energy is lower along the interface. They span 0.36 eV, or 64% of the largest.", "with_the_segregation_energy_counted": {"about": "That difference plus the segregation energy is the change in the activation energy of the flux of Cl, while it's dilute and in equilibrium with the perfect crystal. A strongly bound one soon fills its sites, and then gains less.", "easiest_direction_less_the_perfect_crystal_eV": {"r²SCAN": -1.39, "PBEsol": -1.48, "RPBE": -1.33}, "agreement": "The methods agree on the sign. In r²SCAN, PBEsol and RPBE that flux has a lower activation energy along the interface. They span 0.15 eV, or 10% of the largest."}, "log10_rates": {"about": "The common logarithm of (kT/h) exp(−E/kT), per second, with that activation energy as E. The prefactor is assumed, and entropies and correlation are left out, so it may be off by a few powers of ten.", "at_100_C": {"easiest direction": {"r²SCAN": -21.3, "PBEsol": -22.4, "RPBE": -18.8, "spread": 3.6}, "perfect crystal": {"r²SCAN": -24.0, "PBEsol": -30.1, "RPBE": -22.2, "spread": 7.9}}, "at_400_C": {"easiest direction": {"r²SCAN": -5.8, "PBEsol": -6.4, "RPBE": -4.4, "spread": 2.0}, "perfect crystal": {"r²SCAN": -7.3, "PBEsol": -10.7, "RPBE": -6.3, "spread": 4.4}}}}, "structures": {"of": "Cl in place of Rh, with one Rh vacancy, at the interface, relaxed in r²SCAN", "cell_A": [[8.0618, 4.6545, 0.0], [-8.0618, 4.6545, 0.0], [0.0, 0.0, 25.4217]], "interface_at_z_A": 12.71, "symbols": "Si Si Si C C C Si Si Si C C C Si Si Si C C C Rh Rh Rh Rh Rh Rh Rh Rh Rh Rh Rh Rh Si Si Si C C C Si Si Si C C C Si Si Si C C C Si Si Si C C C Si Si Si C C C Si Si Si C C C Si Si Si C C C Si Si Si C C C Si Si Si C C C Rh Rh Rh Rh Rh Rh Rh Rh Rh Rh Rh Rh Rh Rh Rh Rh Rh Rh Rh Rh Rh Rh Rh Rh Rh Rh Rh Rh Rh Rh Rh Rh Rh Rh Rh Rh Rh Rh Rh Rh Rh Rh Rh Rh Rh Rh Rh Rh Rh Rh Rh Rh Rh Rh Rh Rh Rh Rh Rh Rh Rh Rh Rh Rh Rh Rh Rh Rh Rh Rh Cl", "lowest_form_A": [[2.69, 1.55, 21.38], [2.68, 4.65, 21.38], [-0.0, 3.11, 21.38], [3.58, 3.1, 22.02], [0.89, 1.55, 22.0], [0.89, 4.65, 21.87], [-0.0, 6.2, 21.38], [-0.01, 9.3, 21.38], [-2.69, 7.76, 21.38], [0.89, 7.76, 22.02], [-1.8, 6.2, 22.0], [-1.8, 9.31, 21.87], [5.37, 6.2, 21.38], [5.37, 9.3, 21.38], [2.68, 7.76, 21.38], [6.27, 7.76, 22.02], [3.58, 6.2, 22.0], [3.58, 9.31, 21.87], [0.89, 4.65, 23.93], [2.23, 2.31, 23.86], [-0.44, 2.33, 23.86], [0.88, 0.01, 23.86], [-1.8, 9.31, 23.93], [-0.46, 6.97, 23.86], [-3.12, 6.98, 23.86], [-1.8, 4.66, 23.86], [3.58, 9.31, 23.93], [4.92, 6.97, 23.86], [2.25, 6.98, 23.86], [3.57, 4.66, 23.86], [2.68, 1.61, 13.79], [-2.63, 4.68, 13.78], [0.02, 3.13, 14.06], [3.59, 3.12, 14.5], [0.9, 1.56, 14.5], [0.92, 4.7, 14.44], [0.91, 4.69, 16.35], [3.59, 3.11, 16.37], [0.9, 1.55, 16.38], [4.48, 1.55, 16.97], [-0.88, 4.66, 16.98], [1.79, 3.12, 16.98], [1.79, 3.11, 18.87], [4.47, 1.55, 18.86], [-0.89, 4.66, 18.87], [-2.67, 4.66, 19.48], [-0.01, 3.09, 19.48], [2.68, 1.57, 19.48], [-0.01, 6.26, 13.8], [-5.32, 9.33, 13.8], [-2.72, 7.71, 13.8], [0.9, 7.77, 14.51], [-1.78, 6.22, 14.5], [-1.79, 9.32, 14.33], [-1.79, 9.32, 16.31], [0.9, 7.77, 16.37], [-1.79, 6.21, 16.36], [1.8, 6.22, 16.99], [-3.57, 9.32, 16.96], [-0.9, 7.78, 16.96], [-0.9, 7.77, 18.86], [1.79, 6.21, 18.87], [-3.57, 9.31, 18.86], [-5.36, 9.31, 19.48], [-2.7, 7.75, 19.47], [-0.01, 6.22, 19.48], [5.34, 6.26, 13.79], [0.06, 9.3, 13.79], [2.67, 7.72, 13.8], [6.28, 7.77, 14.49], [3.59, 6.22, 14.51], [3.59, 9.32, 14.35], [3.59, 9.32, 16.31], [6.27, 7.77, 16.38], [3.59, 6.22, 16.37], [7.16, 6.2, 16.96], [1.81, 9.32, 16.97], [4.48, 7.78, 16.97], [4.47, 7.77, 18.86], [7.16, 6.2, 18.86], [1.8, 9.32, 18.86], [0.01, 9.31, 19.47], [2.68, 7.75, 19.48], [5.37, 6.22, 19.48], [2.24, 3.87, 0.65], [3.57, 1.56, 0.66], [0.89, 1.55, 0.59], [-0.47, 3.86, 0.65], [3.57, 3.09, 2.85], [4.91, 0.77, 2.82], [2.22, 0.76, 2.82], [0.88, 3.09, 2.82], [-0.47, 2.31, 5.02], [-1.8, 4.64, 5.02], [0.88, 4.64, 5.02], [2.22, 2.31, 5.01], [0.87, 1.52, 7.21], [-0.48, 3.87, 7.2], [2.22, 3.86, 7.2], [3.56, 1.54, 7.21], [2.21, 0.74, 9.41], [0.87, 3.09, 9.33], [3.56, 3.1, 9.37], [4.88, 0.74, 9.39], [2.27, 2.28, 11.56], [-1.85, 4.65, 11.53], [-0.44, 8.52, 0.66], [0.88, 6.21, 0.65], [-1.8, 6.2, 0.6], [-3.15, 8.52, 0.66], [0.88, 7.74, 2.85], [2.23, 5.42, 2.82], [-0.46, 5.42, 2.82], [-1.8, 7.74, 2.82], [-3.15, 6.96, 5.03], [-4.5, 9.29, 5.03], [-1.81, 9.29, 5.02], [-0.47, 6.97, 5.03], [-1.82, 6.19, 7.22], [-3.15, 8.53, 7.21], [-0.48, 8.51, 7.22], [0.88, 6.18, 7.2], [-0.45, 5.4, 9.39], [-1.82, 7.74, 9.42], [0.87, 7.71, 9.38], [2.2, 5.38, 9.41], [-1.83, 9.25, 11.73], [-0.41, 6.9, 11.56], [-3.16, 6.96, 11.58], [-4.57, 9.28, 11.57], [4.93, 8.52, 0.66], [6.26, 6.21, 0.66], [3.57, 6.2, 0.6], [2.22, 8.52, 0.66], [6.26, 7.74, 2.85], [7.6, 5.42, 2.82], [4.91, 5.42, 2.82], [3.57, 7.74, 2.82], [2.22, 6.96, 5.02], [0.88, 9.3, 5.03], [3.57, 9.29, 5.03], [4.9, 6.96, 5.03], [3.57, 6.19, 7.22], [2.21, 8.52, 7.21], [4.9, 8.51, 7.21], [6.26, 6.18, 7.22], [4.93, 5.4, 9.42], [3.55, 7.75, 9.41], [6.24, 7.72, 9.37], [7.58, 5.41, 9.45], [3.56, 9.28, 11.71], [4.89, 6.91, 11.56], [2.22, 6.96, 11.59], [0.85, 9.25, 11.56], [0.04, 3.18, 11.93]], "top_of_the_easiest_route_A": [[2.69, 1.55, 21.38], [2.68, 4.65, 21.38], [-0.0, 3.11, 21.38], [3.58, 3.1, 22.02], [0.89, 1.55, 22.0], [0.89, 4.65, 21.87], [0.0, 6.2, 21.38], [-0.01, 9.3, 21.38], [-2.69, 7.76, 21.38], [0.89, 7.76, 22.02], [-1.8, 6.2, 22.0], [-1.8, 9.31, 21.87], [5.37, 6.2, 21.38], [5.37, 9.3, 21.38], [2.68, 7.76, 21.38], [6.27, 7.76, 22.02], [3.58, 6.2, 22.0], [3.58, 9.31, 21.87], [0.89, 4.65, 23.93], [2.23, 2.31, 23.86], [-0.44, 2.33, 23.86], [0.88, 0.01, 23.86], [-1.8, 9.31, 23.93], [-0.46, 6.97, 23.86], [-3.12, 6.98, 23.86], [-1.8, 4.66, 23.86], [3.58, 9.31, 23.93], [4.92, 6.97, 23.86], [2.25, 6.98, 23.86], [3.57, 4.66, 23.86], [2.71, 1.64, 14.12], [-2.62, 4.72, 13.79], [0.0, 3.17, 13.77], [3.61, 3.18, 14.54], [0.9, 1.63, 14.48], [0.93, 4.74, 14.38], [0.91, 4.7, 16.32], [3.61, 3.16, 16.4], [0.89, 1.6, 16.37], [4.49, 1.58, 16.98], [-0.87, 4.69, 16.96], [1.79, 3.15, 16.97], [1.79, 3.13, 18.87], [4.48, 1.57, 18.87], [-0.88, 4.68, 18.86], [-2.67, 4.67, 19.48], [-0.01, 3.11, 19.47], [2.68, 1.58, 19.48], [-0.01, 6.31, 13.8], [-5.3, 9.4, 13.82], [-2.69, 7.76, 13.79], [0.91, 7.85, 14.45], [-1.77, 6.25, 14.5], [-1.79, 9.36, 14.37], [-1.78, 9.34, 16.31], [0.9, 7.81, 16.34], [-1.78, 6.24, 16.37], [1.79, 6.25, 16.96], [-3.56, 9.36, 16.98], [-0.89, 7.8, 16.96], [-0.89, 7.79, 18.86], [1.79, 6.23, 18.86], [-3.57, 9.34, 18.87], [-5.36, 9.33, 19.47], [-2.69, 7.77, 19.48], [-0.0, 6.24, 19.47], [5.36, 6.29, 13.78], [0.02, 9.37, 13.74], [2.68, 7.77, 13.76], [6.3, 7.8, 14.45], [3.61, 6.28, 14.51], [3.61, 9.36, 14.42], [3.6, 9.34, 16.36], [6.29, 7.79, 16.34], [3.6, 6.26, 16.37], [7.16, 6.23, 16.96], [1.81, 9.35, 16.96], [4.5, 7.8, 16.97], [4.49, 7.79, 18.87], [7.16, 6.22, 18.86], [1.8, 9.33, 18.86], [0.02, 9.33, 19.47], [2.68, 7.77, 19.47], [5.37, 6.24, 19.48], [2.24, 3.85, 0.65], [3.57, 1.54, 0.66], [0.88, 1.53, 0.59], [-0.47, 3.85, 0.66], [3.56, 3.06, 2.85], [4.91, 0.73, 2.82], [2.22, 0.73, 2.82], [0.87, 3.06, 2.82], [-0.48, 2.27, 5.02], [-1.81, 4.59, 5.03], [0.87, 4.6, 5.03], [2.21, 2.27, 5.02], [0.86, 1.48, 7.22], [-0.48, 3.8, 7.23], [2.2, 3.78, 7.22], [3.55, 1.47, 7.21], [2.19, 0.67, 9.35], [0.84, 3.01, 9.45], [3.55, 3.02, 9.35], [4.88, 0.68, 9.38], [0.74, 4.35, 11.8], [-1.88, 4.53, 11.58], [-0.45, 8.51, 0.66], [0.88, 6.2, 0.66], [-1.8, 6.18, 0.59], [-3.16, 8.5, 0.66], [0.88, 7.71, 2.85], [2.22, 5.39, 2.82], [-0.47, 5.39, 2.82], [-1.81, 7.71, 2.82], [-3.16, 6.92, 5.03], [-4.51, 9.24, 5.02], [-1.82, 9.24, 5.02], [-0.48, 6.92, 5.03], [-1.82, 6.13, 7.23], [-3.16, 8.47, 7.2], [-0.47, 8.45, 7.21], [0.87, 6.12, 7.22], [-0.48, 5.3, 9.42], [-1.81, 7.68, 9.4], [0.86, 7.67, 9.41], [2.19, 5.29, 9.4], [-1.8, 9.22, 11.65], [-0.43, 6.84, 11.57], [-3.08, 6.92, 11.59], [-4.54, 9.26, 11.6], [4.93, 8.51, 0.66], [6.25, 6.2, 0.66], [3.57, 6.18, 0.6], [2.22, 8.5, 0.65], [6.25, 7.72, 2.85], [7.59, 5.39, 2.82], [4.9, 5.39, 2.82], [3.56, 7.71, 2.82], [2.21, 6.92, 5.03], [0.87, 9.25, 5.02], [3.56, 9.25, 5.03], [4.89, 6.92, 5.02], [3.55, 6.12, 7.22], [2.2, 8.45, 7.2], [4.89, 8.45, 7.21], [6.25, 6.13, 7.2], [4.9, 5.34, 9.39], [3.52, 7.66, 9.37], [6.24, 7.64, 9.4], [7.54, 5.33, 9.36], [3.52, 9.11, 11.57], [4.89, 6.85, 11.55], [2.19, 6.85, 11.59], [0.55, 10.28, 11.62], [2.66, 1.99, 12.0]]}, "notes_on_the_results": {"doubts": ["For Cl as an interstitial, or on a site beside an interstitial Rh atom, at the interface: its highest hop along [-101] moves 9 atoms at once, by 9.5 Å in all, in a cell only 9.3 Å wide, so its barrier may depend on that width.", "For Cl as an interstitial, or on a site beside an interstitial Rh atom, at the interface: its highest hop along [1-21] moves 9 atoms at once, by 9.5 Å in all, in a cell only 9.3 Å wide, so its barrier may depend on that width."]}, "run_times": ["search for forms and paths on the learned potential PET-MAD, 25 runs (107 to 157 atoms): 2 to 721 s each on 8 vCPUs (AMD EPYC, Intel Xeon).", "search for forms and paths on the learned potential PET-MAD, 2 runs (155 to 157 atoms): 1,838 to 10,419 s each on 16 vCPUs (AMD EPYC, Intel Xeon).", "r²SCAN relaxations of forms, paths and saddles in the DFT code, 38 runs (107 to 157 atoms): 151 to 6,039 s each on 8 vCPUs (AMD EPYC, AMD EPYC 9755, Intel Xeon).", "r²SCAN single point, with a search for lower electronic states, in the DFT code, 10 runs (109 to 156 atoms): 240 to 1,911 s each on 16 vCPUs (AMD EPYC, AMD EPYC 9755, Intel Xeon, Intel Xeon 6975P-C).", "PBEsol stresses of the perfect crystal, for its lattice, in the DFT code (1 atoms): 6 s on 16 vCPUs (AMD EPYC).", "PBEsol single point, with a search for lower electronic states, in the DFT code, 6 runs (108 to 157 atoms): 23 to 30 s each on one H100.", "RPBE stresses of the perfect crystal, for its lattice, in the DFT code (1 atoms): 5 s on 16 vCPUs (AMD EPYC).", "RPBE single point, with a search for lower electronic states, in the DFT code, 6 runs (108 to 157 atoms): 20 to 33 s each on one H100.", "r²SCAN single point, with a search for lower electronic states, in the DFT code, 8 runs (107 to 157 atoms): 35 to 50 s each on one H100.", "r²SCAN single point, with a search for lower electronic states, in the DFT code, 2 runs (108 to 156 atoms): 39 to 46 s each on one H200.", "PBEsol single point, with a search for lower electronic states, in the DFT code, 2 runs (108 to 156 atoms): 25 to 31 s each on one H200.", "RPBE single point, with a search for lower electronic states, in the DFT code, 2 runs (108 to 156 atoms): 25 to 37 s each on one H200.", "PBEsol single point, with a search for lower electronic states, in the DFT code, 2 runs (107 atoms): 249 to 360 s each on 8 vCPUs (AMD EPYC, Intel Xeon).", "RPBE single point, with a search for lower electronic states, in the DFT code, 2 runs (107 atoms): 237 to 432 s each on 8 vCPUs (AMD EPYC, Intel Xeon).", "PBEsol single point, with a search for lower electronic states, in the DFT code, 2 runs (109 atoms): 217 to 264 s each on 16 vCPUs (AMD EPYC, Intel Xeon).", "RPBE single point, with a search for lower electronic states, in the DFT code, 2 runs (109 atoms): 337 to 390 s each on 16 vCPUs (Intel Xeon)."]}